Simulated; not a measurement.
{"formula": "Nb6Ru5Ir", "space_group": "Cm", "property": "Bader charges", "method": {"name": "r²SCAN, with Bader's analysis of the density", "program": "our DFT code", "known_error": "In our tests on over 100 crystals, our DFT code's and VASP's mean charges of an element differed by 0.01 e in the median, and by about 0.3 e at most, in perchlorates, where our DFT code's match a calculation with all the electrons."}, "notes": ["Sites are numbered by element in the order of the structure's list, and are given only where an element's atoms differ by 0.05 e or more.", "A Bader charge is not an oxidation state: in a salt it's usually smaller, and in an alloy it also counts how the atoms share the space.", "Our own script averages the atoms' charges, and gives any maximum of the density on a bond between two like atoms of a non-metal or metalloid to those atoms.", "Electrons between the atoms, as in an electride, count as an atom's unless the density has a maximum there.", "The values leave out spin–orbit coupling."], "structure": {"cell": {"a": 14.346, "b": 4.32, "c": 7.013, "beta": 119.1}, "sites": [["Nb", "2a", 0, 0, 0], ["Nb", "2a", 0.0089, 0, 0.513], ["Nb", "2a", 0.3199, 0, 0.3257], ["Nb", "2a", 0.3625, 0, 0.8609], ["Nb", "2a", 0.6427, 0, 0.1424], ["Nb", "2a", 0.6936, 0, 0.6893], ["Ru", "2a", 0.1712, 0, 0.4418], ["Ru", "2a", 0.1743, 0, 0.9037], ["Ru", "2a", 0.5028, 0, 0.2914], ["Ru", "2a", 0.5054, 0, 0.7185], ["Ru", "2a", 0.837, 0, 0.5586], ["Ir", "2a", 0.8365, 0, 0.116]], "relaxed_in": "r²SCAN", "starting_structure": "a guess, made by putting other elements into another crystal's structure, and relaxing or resizing it with learned potentials"}, "values": {"mean_charges_e": {"Nb": 1.14, "Ru": -1.06, "Ir": -1.57}, "charges_of_unlike_sites_e": {"Nb1": 0.87, "Nb2": 1.28, "Nb3": 1.3, "Nb4": 1.06, "Nb5": 1.09, "Nb6": 1.25, "Ru1": -1.11, "Ru2": -1.0, "Ru3": -0.98, "Ru4": -1.08, "Ru5": -1.09}, "mean_basin_volumes_Å3": {"Nb": 13.2, "Ru": 18.1, "Ir": 20.5}}, "ground_state": {"method": "r²SCAN", "program": "our DFT code", "energy_above_hull_meV_per_atom": 0, "magnetic_order": "none"}, "run_times": {"this_property": ["Our DFT code, r²SCAN single point with Bader charges (12 atoms, 480 k-points): 27 s on 16 vCPUs (AMD EPYC)."]}}